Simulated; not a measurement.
{"series": "Wet etching by HF with acetic acid, with 3 further water molecules: Si–H, with SiH₃ or OSiH₃ on the centre", "what_changes": "the number of OSiH₃ groups on the centre", "about": "These values are gathered from the members' own records, and the series may have further members that aren't given here. A pair of members is compared in the methods that have both. The methods disagree on it if two put it in opposite orders, each by more than any stated margin, and it's otherwise too close to tell if one is within that margin. Signs are counted likewise. A percentage is null where the mean size is within the margin. Agreement between methods doesn't show that they're right.", "quantities": [{"quantity": "the free-energy barrier at 25 °C, in kJ/mol, as the largest rise from the separate reactants, their complex or an intermediate", "methods_and_checks": ["Each cluster is a free molecule, whose name gives the bond that breaks after a dash, or as atoms 1 and 2 of its SMILES, and one step's rate isn't a film's etch rate. The functionals' values are def2-TZVPD single points by PySCF 2.15.1, in SMD water unless another continuum is named, on B3LYP-D4's structures, which a learned potential proposed, and with B3LYP-D4's vibrations. Any CCSD(T) is Psi4 1.11's DLPNO, with MP2's correction to the basis limit and ωB97M-V's solvation. The separate reactants are the cluster alone, and the etchant with its waters, each at 1 mol/L but for water, which is pure. Every method's barrier is along the path whose top is the lowest found by ωB97M-V, though it may start from a minimum beside that path, and every method's highest free energy is on that same path, which needn't be the lowest by the other methods. These calculations missed their check against measurements. ωB97M-V's barriers are 13 kJ/mol (17%) off on average for molecules in water, and order 49 of 53 clearly different pairs rightly, but its differences are about as far off as the measured ones are large. Against films' etch rates it's 27 kJ/mol (30%) off for Si, Ge and their compounds, and 44 (54%) too low for metals' oxides. It orders only 24 of 35 clear pairs of films rightly, and wrongly makes nitride faster than silica in dilute HF, and Ge slower than Si in H₂O₂.", "The etchant's parts start together, and the cost of bringing them together from a dilute bath is left out."], "members": [{"member": "Si(SiH₃)₃–H", "note": "Direct. Its zero leaves out the coming together of C₂H₄O₂ and HF from a dilute bath, whose free energy is +5 kJ/mol by ωB97M-V at 1 mol/L, from three waters round each.", "ωB97M-V": 89.2, "PBE0-D3(BJ)": 89.2, "r²SCAN-D4": 81.1, "LC-ωPBE-D3(BJ)": 91.9, "ωB97M-V in C-PCM": 99.5}, {"member": "Si(OSiH₃)₃–H", "note": "Associative. Its zero leaves out the coming together of C₂H₄O₂ and HF from a dilute bath, whose free energy is +5 kJ/mol by ωB97M-V at 1 mol/L, from three waters round each.", "ωB97M-V": 80.9, "PBE0-D3(BJ)": 76.9, "r²SCAN-D4": 63.7, "LC-ωPBE-D3(BJ)": 82.7, "ωB97M-V in C-PCM": 94.1}], "agreement": {"margin": 4.0, "all methods": {"on_each_member's_sign": {"agree": 2, "disagree": 0}, "on_each_pair's_order": {"agree": 1, "disagree": 0}}, "PBE0-D3(BJ) against ωB97M-V": {"on_each_member's_sign": {"agree": 2, "disagree": 0}, "on_each_pair's_order": {"agree": 1, "disagree": 0}, "mean_difference": -2.0, "mean_absolute_difference_as_percent_of_the_mean_size": 2.4, "mean_absolute_difference_in_changes_between_members_as_percent_of_their_mean_size": 48.2}, "r²SCAN-D4 against ωB97M-V": {"on_each_member's_sign": {"agree": 2, "disagree": 0}, "on_each_pair's_order": {"agree": 1, "disagree": 0}, "mean_difference": -12.7, "mean_absolute_difference_as_percent_of_the_mean_size": 14.9, "mean_absolute_difference_in_changes_between_members_as_percent_of_their_mean_size": 109.6}, "LC-ωPBE-D3(BJ) against ωB97M-V": {"on_each_member's_sign": {"agree": 2, "disagree": 0}, "on_each_pair's_order": {"agree": 1, "disagree": 0}, "mean_difference": 2.25, "mean_absolute_difference_as_percent_of_the_mean_size": 2.6, "mean_absolute_difference_in_changes_between_members_as_percent_of_their_mean_size": 10.8}, "ωB97M-V in C-PCM against ωB97M-V": {"on_each_member's_sign": {"agree": 2, "disagree": 0}, "on_each_pair's_order": {"agree": 1, "disagree": 0}, "mean_difference": 11.7, "mean_absolute_difference_as_percent_of_the_mean_size": 13.8, "mean_absolute_difference_in_changes_between_members_as_percent_of_their_mean_size": 34.9}}}, {"quantity": "the path's highest free energy above the separate reactants at 25 °C, in kJ/mol", "methods_and_checks": ["Each cluster is a free molecule, whose name gives the bond that breaks after a dash, or as atoms 1 and 2 of its SMILES, and one step's rate isn't a film's etch rate. The functionals' values are def2-TZVPD single points by PySCF 2.15.1, in SMD water unless another continuum is named, on B3LYP-D4's structures, which a learned potential proposed, and with B3LYP-D4's vibrations. Any CCSD(T) is Psi4 1.11's DLPNO, with MP2's correction to the basis limit and ωB97M-V's solvation. The separate reactants are the cluster alone, and the etchant with its waters, each at 1 mol/L but for water, which is pure. Every method's barrier is along the path whose top is the lowest found by ωB97M-V, though it may start from a minimum beside that path, and every method's highest free energy is on that same path, which needn't be the lowest by the other methods. These calculations missed their check against measurements. ωB97M-V's barriers are 13 kJ/mol (17%) off on average for molecules in water, and order 49 of 53 clearly different pairs rightly, but its differences are about as far off as the measured ones are large. Against films' etch rates it's 27 kJ/mol (30%) off for Si, Ge and their compounds, and 44 (54%) too low for metals' oxides. It orders only 24 of 35 clear pairs of films rightly, and wrongly makes nitride faster than silica in dilute HF, and Ge slower than Si in H₂O₂.", "The etchant's parts start together, and the cost of bringing them together from a dilute bath is left out."], "members": [{"member": "Si(SiH₃)₃–H", "ωB97M-V": 89.2, "PBE0-D3(BJ)": 89.2, "r²SCAN-D4": 81.1, "LC-ωPBE-D3(BJ)": 91.9, "ωB97M-V in C-PCM": 99.5}, {"member": "Si(OSiH₃)₃–H", "ωB97M-V": 80.9, "PBE0-D3(BJ)": 76.9, "r²SCAN-D4": 63.7, "LC-ωPBE-D3(BJ)": 82.7, "ωB97M-V in C-PCM": 94.1}], "agreement": {"margin": 4.0, "all methods": {"on_each_member's_sign": {"agree": 2, "disagree": 0}, "on_each_pair's_order": {"agree": 1, "disagree": 0}}, "PBE0-D3(BJ) against ωB97M-V": {"on_each_member's_sign": {"agree": 2, "disagree": 0}, "on_each_pair's_order": {"agree": 1, "disagree": 0}, "mean_difference": -2.0, "mean_absolute_difference_as_percent_of_the_mean_size": 2.4, "mean_absolute_difference_in_changes_between_members_as_percent_of_their_mean_size": 48.2}, "r²SCAN-D4 against ωB97M-V": {"on_each_member's_sign": {"agree": 2, "disagree": 0}, "on_each_pair's_order": {"agree": 1, "disagree": 0}, "mean_difference": -12.7, "mean_absolute_difference_as_percent_of_the_mean_size": 14.9, "mean_absolute_difference_in_changes_between_members_as_percent_of_their_mean_size": 109.6}, "LC-ωPBE-D3(BJ) against ωB97M-V": {"on_each_member's_sign": {"agree": 2, "disagree": 0}, "on_each_pair's_order": {"agree": 1, "disagree": 0}, "mean_difference": 2.25, "mean_absolute_difference_as_percent_of_the_mean_size": 2.6, "mean_absolute_difference_in_changes_between_members_as_percent_of_their_mean_size": 10.8}, "ωB97M-V in C-PCM against ωB97M-V": {"on_each_member's_sign": {"agree": 2, "disagree": 0}, "on_each_pair's_order": {"agree": 1, "disagree": 0}, "mean_difference": 11.7, "mean_absolute_difference_as_percent_of_the_mean_size": 13.8, "mean_absolute_difference_in_changes_between_members_as_percent_of_their_mean_size": 34.9}}}]}